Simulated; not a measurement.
{"subject": "Diffusion of H as an interstitial along the coincidence interface of NiAl(110) with Ta-terminated WC-type TaN(0001)", "series": ["Interstitials diffusing along the coincidence interface of NiAl(110) with Ta-terminated WC-type TaN(0001), in which the moving element changes", "Diffusion of H as an interstitial along interfaces of NiAl (CsCl type), in which the liner or cap changes"], "method": "Plane-wave PAW r²SCAN, at a cutoff of 510 eV, with no spin–orbit coupling, zero-point energy, tunnelling or entropy. The periodic cell has 296 sites and one defect, 11.8 Å from its images. Its size is fixed, as are the atoms at its second interface, 12.5 Å away through the NiAl and 11.0 Å on the other side. The perfect crystal's cell has 128 sites, and meshes that are about as dense. A learned potential proposed the defect's forms and the hops between them, some of several atoms at once, from 4.5 Å into the NiAl, where heights are negative, to 1.0 Å beyond the interface. The guest wasn't tried on the sites of the TaN or inside that, where it may lie lower. An optimiser of ours then relaxed on r²SCAN's forces the forms that might be lowest, and the forms and saddles of the lowest routes, aiming at 0.03 eV/Å, on 3 k-points and with a Gaussian smearing of 0.25 eV. Those runs had no spin. Hops in which atoms pass from site to site in a ring round the cell, or that take an antisite about half its width from the rest of the defect, were left out. Each relaxed hop was traced from end to end, in steps that move no atom by more than about 0.7 Å, so a short one may have no points but its ends and its top. No frequencies were calculated. Each energy is a single point on 17 k-points, with a search for lower electronic states, extrapolated from a smearing of 0.15 eV. There the program solves a few k-points and interpolates to the rest, and the search's trials take a coarser mesh. The other methods are such single points on r²SCAN's deciding structures, on 17 k-points, scaled to their own volume of NiAl: PBEsol (480 eV, lengths × 0.9993) and RPBE (480 eV, lengths × 1.0186). Lengths, charges and moments are r²SCAN's. A route is a chain of hops that carries H on without end, at least partly along the named direction, and its migration barrier is its highest point over that defect's lowest form. Each migration barrier counts from the lowest state in its own cell, so where the interface binds the mover it can have a higher one than the crystal and still carry more.", "known_errors": "In random cases without a gap, a second search, twice as hard and on another potential, changed the easiest direction's value by 0.03 eV on average (2% of the mean value), and by over 0.1 eV in 4 of 32, and the other direction's by 0.02 eV on average (1% of the mean value), and by over 0.1 eV in 3 of 32. In tests, mostly of metals' grain boundaries, a new search in a cell of about twice the area changed the easiest direction's value by 0.15 eV on average (8% of the mean value), and by over 0.1 eV in 7 of 12, and the other direction's by 0.13 eV on average (6% of the mean value), and by over 0.1 eV in 3 of 11. One ordered boundary or interface at 0 K isn't a real one, which is more disordered and has many routes.", "lab_check": "This sort missed its lab check, of activation energies along wires' interfaces. Differences between liners or caps were off by 0.39 eV, or 128% of their measured size. Real liners and caps are often amorphous, and ours are crystals.", "clean_interface": {"method": "r²SCAN", "surface_cells_of_wire_and_partner": [13, 20], "angle_between_their_shortest_lattice_vectors_deg": 16.1, "wire_strain_percent": 0, "partner_principal_strains_percent": [1.5, -0.6], "wire_thickness_A": 12.5, "partner_thickness_A": 11.0, "wire_atoms_in_a_full_layer": 26, "wire_atoms_added_at_the_interface": 0, "wires_outer_layers": [{"atoms": 26, "spacing_from_the_partners_first_layer_A": 2.31}], "pairs_across_the_interface": {"Al-N": {"shortest_A": 3.79}, "Al-Ta": {"shortest_A": 2.63, "within_3.49_A": {"pairs_per_nm2": 24.5, "mean_A": 2.92}}, "Ni-N": {"shortest_A": 3.62}, "Ni-Ta": {"shortest_A": 2.47, "within_3.53_A": {"pairs_per_nm2": 26.5, "mean_A": 2.9}}}, "work_of_separation_J_m2": 4.13, "work_of_parting_one_layer_within_the_wire_J_m2": 3.11, "found_by": "learned potentials' searches over translations and the number of the wire's formula units, with the lowest forms relaxed in r²SCAN. The orientation and termination were chosen, and the interface was kept sharp."}, "in_the_perfect_crystal": [{"defect": "H as an interstitial", "searched": {"PET-MAD": {"starts": 19, "forms": 1, "paths": 5}, "r²SCAN": {"forms": 1, "paths": 1}}, "forms": [{"form": "A", "H": {"neighbours_A": {"Ni": [1.57, 1.57]}, "next_atom_beyond_those_A": 2.06, "Voronoi_volume_A3": 6.7, "Bader_charge_e": -0.65}, "over_the_lowest_form_eV": {"r²SCAN": 0.0}}], "main_hops": [{"hop": 1, "between_forms": ["A", "A"], "atoms_that_move_A": [["H", 2.03]], "H_at_the_top": {"neighbours_A": {"Ni": [1.52, 2.02, 2.02], "Al": [1.74, 1.74]}, "next_atom_beyond_those_A": 2.59, "Voronoi_volume_A3": 6.8}, "top_over_its_two_ends_eV": {"r²SCAN": [0.55, 0.55]}, "top_over_the_lowest_form_eV": {"r²SCAN": 0.55}}], "lowest_route_in_any_direction": {"hops_in_a_repeat": 2, "repeat_A": 2.86, "highest_hop": 1, "migration_barrier_eV": {"r²SCAN": 0.55, "PBEsol": 0.56, "RPBE": 0.5}}}], "at_the_interface": [{"defect": "H as an interstitial", "searched": {"PET-MAD": {"starts": 224, "forms": 73, "paths": 300}, "r²SCAN": {"forms": 25, "paths": 24, "further_tops_looked_at": 6}}, "forms": [{"form": "A", "H": {"height_A": 0.33, "neighbours_A": {"Ni": [1.73], "Ta": [1.92, 1.92, 1.96]}, "next_atom_beyond_those_A": 2.63, "Voronoi_volume_A3": 9.2}, "over_the_lowest_form_eV": {"r²SCAN": 0.0}}, {"form": "B", "H": {"height_A": 0.35, "neighbours_A": {"Ni": [1.64], "Ta": [1.9, 1.9, 1.92]}, "next_atom_beyond_those_A": 2.78, "Voronoi_volume_A3": 9.1}, "over_the_lowest_form_eV": {"r²SCAN": 0.06}}, {"form": "C", "H": {"height_A": 0.36, "neighbours_A": {"Ta": [1.9, 1.92, 1.95], "Ni": [2.06], "Al": [2.11]}, "next_atom_beyond_those_A": 2.43, "Voronoi_volume_A3": 8.7}, "over_the_lowest_form_eV": {"r²SCAN": 0.09}}, {"form": "D", "H": {"height_A": 0.34, "neighbours_A": {"Ni": [1.71], "Ta": [1.9, 1.91, 1.97]}, "next_atom_beyond_those_A": 2.45, "Voronoi_volume_A3": 8.9}, "over_the_lowest_form_eV": {"r²SCAN": 0.13}}, {"form": "E", "H": {"height_A": 0.33, "neighbours_A": {"Ta": [1.91, 1.93, 1.97], "Ni": [1.93, 2.44], "Al": [2.12]}, "next_atom_beyond_those_A": 2.86, "Voronoi_volume_A3": 8.6}, "over_the_lowest_form_eV": {"r²SCAN": 0.14}}, {"form": "F", "H": {"height_A": 0.41, "neighbours_A": {"Ta": [1.89, 1.9, 1.91], "Al": [1.92]}, "next_atom_beyond_those_A": 2.3, "Voronoi_volume_A3": 9.1}, "over_the_lowest_form_eV": {"r²SCAN": 0.18}}, {"form": "G", "H": {"height_A": 0.07, "neighbours_A": {"Ni": [1.81], "Ta": [1.98, 1.98], "Al": [1.98]}, "next_atom_beyond_those_A": 2.19, "Voronoi_volume_A3": 8.5}, "over_the_lowest_form_eV": {"r²SCAN": 0.22}}, {"form": "H", "H": {"height_A": 0.19, "neighbours_A": {"Ni": [1.61]}, "next_atom_beyond_those_A": 1.96, "Voronoi_volume_A3": 8.7}, "over_the_lowest_form_eV": {"r²SCAN": 0.28}}, {"form": "I", "H": {"height_A": 0.12, "neighbours_A": {"Ni": [1.68], "Ta": [1.94, 1.98, 2.1]}, "next_atom_beyond_those_A": 2.34, "Voronoi_volume_A3": 8.6}, "over_the_lowest_form_eV": {"r²SCAN": 0.32}}, {"form": "J", "H": {"height_A": 0.27, "neighbours_A": {"Al": [1.8], "Ta": [1.94, 1.94, 1.96], "Ni": [2.28], "N": [2.39]}, "next_atom_beyond_those_A": 2.88, "Voronoi_volume_A3": 8.9}, "over_the_lowest_form_eV": {"r²SCAN": 0.39}}], "main_hops": [{"hop": 1, "between_forms": ["I", "D"], "atoms_that_move_A": [["H", 1.62]], "H_at_the_top": {"height_A": 0.14, "neighbours_A": {"Ni": [1.52], "Ta": [1.81, 1.82]}, "next_atom_beyond_those_A": 2.63, "Voronoi_volume_A3": 9.5}, "top_over_its_two_ends_eV": {"r²SCAN": [0.27, 0.46]}, "top_over_the_lowest_form_eV": {"r²SCAN": 0.59}}, {"hop": 2, "between_forms": ["E", "H"], "atoms_that_move_A": [["H", 1.68]], "H_at_the_top": {"height_A": 0.11, "neighbours_A": {"Ni": [1.53], "Ta": [1.84, 1.85]}, "next_atom_beyond_those_A": 2.41, "Voronoi_volume_A3": 9.0}, "top_over_its_two_ends_eV": {"r²SCAN": [0.47, 0.32]}, "top_over_the_lowest_form_eV": {"r²SCAN": 0.61}}, {"hop": 3, "between_forms": ["F", "G"], "atoms_that_move_A": [["H", 1.74]], "H_at_the_top": {"height_A": 0.1, "neighbours_A": {"Ta": [1.86, 1.87], "Al": [1.89]}, "next_atom_beyond_those_A": 2.2, "Voronoi_volume_A3": 8.8}, "top_over_its_two_ends_eV": {"r²SCAN": [0.42, 0.39]}, "top_over_the_lowest_form_eV": {"r²SCAN": 0.61}}, {"hop": 4, "between_forms": ["C", "J"], "atoms_that_move_A": [["H", 1.64]], "H_at_the_top": {"height_A": 0.13, "neighbours_A": {"Al": [1.81], "Ta": [1.83, 1.87]}, "next_atom_beyond_those_A": 2.35, "Voronoi_volume_A3": 8.8}, "top_over_its_two_ends_eV": {"r²SCAN": [0.56, 0.25]}, "top_over_the_lowest_form_eV": {"r²SCAN": 0.64}}], "lowest_route_along_[001]": {"hops_in_a_repeat": 24, "repeat_A": {"[001]": 22.91, "[1-10]": 4.05}, "highest_hop": 4, "migration_barrier_eV": {"r²SCAN": 0.64, "PBEsol": 0.61, "RPBE": 0.58}}, "lowest_route_along_[1-10]": {"hops_in_a_repeat": 24, "repeat_A": {"[001]": 22.91, "[1-10]": 4.05}, "highest_hop": 4, "migration_barrier_eV": {"r²SCAN": 0.64, "PBEsol": 0.61, "RPBE": 0.58}}}], "result": {"in the perfect crystal": {"migration_barrier_eV": {"r²SCAN": 0.55, "PBEsol": 0.56, "RPBE": 0.5}}, "along [001]": {"migration_barrier_eV": {"r²SCAN": 0.64, "PBEsol": 0.61, "RPBE": 0.58}}, "along [1-10]": {"migration_barrier_eV": {"r²SCAN": 0.64, "PBEsol": 0.61, "RPBE": 0.58}}, "segregation_energy_eV_negative_if_bound": {"r²SCAN": -0.89, "PBEsol": -0.82, "RPBE": -0.83}, "easiest_top_over_the_lowest_state_in_the_perfect_crystal_eV": {"r²SCAN": -0.25, "PBEsol": -0.21, "RPBE": -0.24}, "easiest_direction_less_the_perfect_crystal_eV": {"r²SCAN": 0.09, "PBEsol": 0.05, "RPBE": 0.09}, "agreement": "In r²SCAN and RPBE the migration barrier is higher along the interface. In PBEsol the difference is within 0.05 eV of zero. They span 0.04 eV, or 44% of the largest.", "with_the_segregation_energy_counted": {"about": "That difference plus the segregation energy is the change in the activation energy of the flux that this defect carries, while it's dilute and in equilibrium with the perfect crystal. A strongly bound one soon fills its sites, and then gains less. Another defect may carry more.", "easiest_direction_less_the_perfect_crystal_eV": {"r²SCAN": -0.8, "PBEsol": -0.77, "RPBE": -0.74}, "agreement": "The methods agree on the sign. In r²SCAN, PBEsol and RPBE that flux has a lower activation energy along the interface. They span 0.06 eV, or 8% of the largest."}, "log10_rates": {"about": "The common logarithm of (kT/h) exp(−E/kT), per second, with that migration barrier as E. The prefactor is assumed, and entropies and correlation are left out, so it may be off by a few powers of ten. It's for a defect that is already there.", "at_100_C": {"easiest direction": {"r²SCAN": 4.2, "PBEsol": 4.7, "RPBE": 5.1, "spread": 0.9}, "perfect crystal": {"r²SCAN": 5.5, "PBEsol": 5.3, "RPBE": 6.1, "spread": 0.8}}, "at_400_C": {"easiest direction": {"r²SCAN": 8.4, "PBEsol": 8.6, "RPBE": 8.8, "spread": 0.4}, "perfect crystal": {"r²SCAN": 9.0, "PBEsol": 9.0, "RPBE": 9.4, "spread": 0.4}}}}, "structures": {"of": "H as an interstitial, at the interface, relaxed in r²SCAN", "cell_A": [[-8.5906, 8.0993, 0.0], [-5.7271, -12.149, 0.0], [-0.0582, 0.4346, 23.472]], "interface_at_z_A": 11.74, "symbols": "Ni Al Ni Al Ni Al Ni Al Ni Al Ni Al Ni Al Ni Al Ni Al Ni Al Ni Al Ni Al Ni Al N N N N N N N N N N N N N N N N N N N N Ta Ta Ta Ta Ta Ta Ta Ta Ta Ta Ta Ta Ta Ta Ta Ta Ta Ta Ta Ta Ni Al Ni Al Ni Al Ni Al Ni Al Ni Al Ni Al Ni Al Ni Al Ni Al Ni Al Ni Al Ni Al Ni Al Ni Al Ni Al Ni Al Ni Al Ni Al Ni Al Ni Al Ni Al Ni Al Ni Al Ni Al Ni Al Ni Al Ni Al Ni Al Ni Al Ni Al Ni Al Ni Al Ni Al Ni Al Ni Al Ni Al Ni Al Ni Al Ni Al Ni Al Ni Al Ni Al Ni Al Ni Al Ni Al Ni Al Ni Al Ni Al Ni Al Ni Al Ni Al Ni Al Ni Al Ni Al Ni Al Ni Al Ni Al Ni Al Ni Al Ni Al Ni Al Ni Al Ni Al Ni Al Ta Ta Ta Ta Ta Ta Ta Ta Ta Ta Ta Ta Ta Ta Ta Ta Ta Ta Ta Ta N N N N N N N N N N N N N N N N N N N N Ta Ta Ta Ta Ta Ta Ta Ta Ta Ta Ta Ta Ta Ta Ta Ta Ta Ta Ta Ta N N N N N N N N N N N N N N N N N N N N Ta Ta Ta Ta Ta Ta Ta Ta Ta Ta Ta Ta Ta Ta Ta Ta Ta Ta Ta Ta H", "lowest_form_A": [[2.24, 0.24, 0.31], [3.98, 1.94, 0.38], [2.59, 3.9, 0.33], [3.86, 6.14, 0.37], [5.13, -3.79, 0.32], [6.63, -1.96, 0.76], [5.72, 0.19, 0.23], [6.76, 2.29, 0.41], [5.4, 4.26, 0.3], [6.88, 6.43, 0.41], [5.15, 8.22, 0.25], [6.65, 10.15, 0.38], [7.6, -4.04, 0.21], [9.5, -2.37, 0.36], [8.22, -0.26, 0.26], [9.32, 2.02, 0.49], [8.16, 4.39, 0.48], [9.72, 6.19, 0.52], [8.35, 8.36, 0.34], [3.87, -1.6, 0.38], [10.76, -0.13, 0.26], [12.14, 1.88, 0.44], [10.86, 3.87, 0.51], [12.32, 5.94, 0.4], [13.75, 3.96, 0.28], [9.38, -5.87, 0.36], [4.22, 6.55, 20.05], [7.08, 7.33, 20.07], [3.52, 3.7, 20.08], [6.37, 4.5, 20.1], [9.24, 5.31, 20.11], [2.79, 0.86, 20.07], [5.66, 1.66, 20.1], [8.54, 2.48, 20.09], [11.43, 3.31, 20.09], [7.81, 10.17, 20.08], [4.94, -1.16, 20.11], [7.82, -0.34, 20.09], [10.7, 0.48, 20.05], [4.97, 9.37, 20.08], [9.96, 8.14, 20.08], [7.13, -3.19, 20.1], [9.97, -2.36, 20.05], [12.12, 6.14, 20.08], [9.26, -5.2, 20.05], [5.68, 12.22, 20.07], [3.76, 8.17, 21.52], [6.63, 8.91, 21.55], [3.02, 5.34, 21.52], [5.82, 6.12, 21.52], [8.69, 6.94, 21.54], [2.3, 2.49, 21.53], [5.16, 3.28, 21.54], [8.04, 4.05, 21.6], [10.93, 4.97, 21.6], [1.61, -0.35, 21.52], [4.39, 0.44, 21.56], [7.35, 1.25, 21.55], [10.27, 2.1, 21.53], [13.14, 2.91, 21.53], [3.75, -2.44, 21.5], [6.64, -1.56, 21.6], [9.51, -0.69, 21.48], [5.93, -4.38, 21.54], [8.85, -3.58, 21.54], [8.06, -6.39, 21.52], [2.39, 2.08, 2.34], [3.88, 4.11, 2.37], [10.94, -2.05, 2.35], [12.35, 0.01, 2.37], [5.18, -1.94, 2.58], [6.73, 0.08, 2.47], [5.35, 2.12, 2.43], [6.71, 4.18, 2.45], [5.3, 6.17, 2.38], [6.71, 8.23, 2.38], [5.2, 10.16, 2.38], [0.91, 0.06, 2.36], [8.15, -2.02, 2.54], [9.51, 0.0, 2.41], [8.09, 2.12, 2.54], [9.51, 4.12, 2.52], [8.17, 6.19, 2.49], [9.56, 8.2, 2.45], [2.43, -1.89, 2.38], [3.87, 0.13, 2.4], [10.86, 2.04, 2.51], [12.36, 4.04, 2.43], [10.98, 6.1, 2.52], [6.62, -4.02, 2.47], [8.02, -6.06, 2.41], [9.5, -4.07, 2.4], [2.41, 4.1, 4.39], [3.82, 6.14, 4.39], [10.95, 0.09, 4.43], [12.4, 2.08, 4.45], [5.25, 0.06, 4.48], [6.68, 2.09, 4.52], [5.27, 4.13, 4.46], [6.68, 6.16, 4.47], [5.26, 8.18, 4.37], [6.69, 10.2, 4.4], [13.83, 4.1, 4.41], [0.94, 2.09, 4.39], [8.1, 0.03, 4.49], [9.5, 2.09, 4.54], [8.09, 4.13, 4.54], [9.54, 6.14, 4.53], [8.12, 8.16, 4.44], [3.78, -1.94, 4.52], [2.38, 0.1, 4.38], [3.83, 2.1, 4.41], [10.95, 4.1, 4.51], [6.67, -6.02, 4.48], [5.22, -3.97, 4.52], [6.66, -1.96, 4.52], [8.09, -3.98, 4.46], [9.57, -1.98, 4.46], [10.99, -1.91, 6.42], [3.83, 8.18, 6.43], [10.99, 2.09, 6.51], [12.41, 4.13, 6.46], [5.22, 2.08, 6.51], [6.65, 4.11, 6.54], [5.24, 6.15, 6.46], [6.71, 8.16, 6.44], [5.28, 10.19, 6.44], [0.94, 0.08, 6.4], [8.12, -5.97, 6.44], [9.57, -3.96, 6.43], [8.08, 2.11, 6.58], [9.54, 4.12, 6.56], [8.1, 6.11, 6.56], [9.52, 8.16, 6.55], [2.36, -1.93, 6.51], [3.8, 0.06, 6.47], [2.39, 2.09, 6.42], [3.82, 4.12, 6.44], [10.98, 6.16, 6.52], [6.67, -3.96, 6.51], [5.22, -1.96, 6.57], [6.66, 0.07, 6.54], [8.11, -1.96, 6.51], [9.51, 0.09, 6.47], [10.93, 0.11, 8.41], [12.48, 2.14, 8.48], [11.08, 4.15, 8.53], [6.72, -5.93, 8.52], [5.15, 4.07, 8.53], [6.63, 6.07, 8.56], [5.33, 8.14, 8.38], [6.66, 10.15, 8.54], [13.84, 4.17, 8.4], [0.95, 2.12, 8.44], [8.18, -3.91, 8.47], [9.56, -1.91, 8.46], [8.09, 4.11, 8.61], [9.6, 6.13, 8.58], [8.07, 8.07, 8.59], [3.75, -2.01, 8.57], [2.29, 0.04, 8.43], [3.78, 2.03, 8.51], [2.41, 4.11, 8.44], [3.79, 6.14, 8.44], [5.27, -3.95, 8.58], [6.69, -1.9, 8.58], [5.18, 0.04, 8.56], [6.62, 2.08, 8.59], [8.13, 0.13, 8.57], [9.58, 2.16, 8.56], [11.42, 2.19, 10.72], [12.48, 4.31, 10.54], [11.13, 6.29, 10.66], [6.86, -3.71, 10.55], [4.76, 6.09, 10.72], [6.65, 7.78, 10.6], [5.36, 9.94, 10.71], [0.74, 0.04, 10.44], [8.19, -5.73, 10.48], [9.73, -3.92, 10.47], [8.36, -1.79, 10.58], [9.58, 0.42, 10.56], [8.3, 5.93, 10.62], [9.57, 8.16, 10.58], [7.89, 10.01, 10.7], [3.55, -0.15, 10.5], [2.31, 1.85, 10.45], [3.73, 3.93, 10.55], [10.9, -1.77, 10.46], [3.85, 8.2, 10.18], [5.14, -1.91, 10.7], [6.64, 0.02, 10.58], [5.15, 1.94, 10.67], [6.5, 4.25, 10.59], [7.94, 2.28, 10.65], [9.68, 3.96, 10.58], [3.82, 8.19, 12.84], [6.66, 9.02, 12.95], [3.06, 5.3, 12.89], [5.99, 6.14, 12.88], [8.75, 6.96, 12.91], [2.33, 2.54, 12.83], [5.2, 3.33, 12.91], [8.04, 4.11, 12.9], [10.89, 4.9, 12.89], [1.68, -0.34, 12.88], [4.54, 0.49, 12.89], [7.33, 1.27, 12.91], [10.13, 2.05, 12.87], [13.08, 2.88, 12.89], [3.76, -2.36, 12.9], [6.62, -1.62, 12.88], [9.41, -0.81, 12.93], [5.82, -4.41, 12.91], [8.68, -3.6, 12.89], [8.03, -6.47, 12.83], [4.26, 6.53, 14.32], [7.11, 7.36, 14.38], [3.53, 3.71, 14.34], [6.4, 4.51, 14.37], [9.25, 5.32, 14.36], [2.83, 0.88, 14.33], [5.68, 1.69, 14.36], [8.52, 2.48, 14.36], [11.38, 3.28, 14.33], [7.84, 10.2, 14.37], [4.97, -1.16, 14.35], [7.8, -0.36, 14.36], [10.67, 0.46, 14.32], [4.96, 9.38, 14.34], [9.95, 8.17, 14.38], [7.07, -3.2, 14.36], [9.96, -2.39, 14.35], [12.09, 6.12, 14.34], [9.24, -5.22, 14.32], [5.68, 12.2, 14.33], [3.76, 8.16, 15.74], [6.63, 8.97, 15.79], [3.05, 5.32, 15.76], [5.91, 6.14, 15.78], [8.77, 6.94, 15.79], [2.33, 2.49, 15.75], [5.2, 3.3, 15.78], [8.06, 4.11, 15.78], [10.92, 4.91, 15.77], [1.62, -0.34, 15.76], [4.48, 0.47, 15.77], [7.34, 1.27, 15.78], [10.2, 2.08, 15.76], [13.06, 2.89, 15.76], [3.76, -2.37, 15.79], [6.62, -1.57, 15.78], [9.49, -0.76, 15.77], [5.9, -4.4, 15.78], [8.77, -3.6, 15.76], [8.06, -6.43, 15.75], [4.24, 6.54, 17.2], [7.1, 7.34, 17.23], [3.52, 3.7, 17.21], [6.39, 4.51, 17.22], [9.25, 5.32, 17.23], [2.81, 0.87, 17.21], [5.67, 1.68, 17.22], [8.54, 2.48, 17.22], [11.4, 3.3, 17.21], [7.82, 10.18, 17.22], [4.96, -1.16, 17.23], [7.81, -0.35, 17.22], [10.69, 0.46, 17.2], [4.95, 9.37, 17.21], [9.96, 8.15, 17.23], [7.1, -3.18, 17.22], [9.96, -2.38, 17.2], [12.11, 6.13, 17.21], [9.25, -5.21, 17.2], [5.67, 12.21, 17.2], [3.76, 8.16, 18.64], [6.62, 8.96, 18.66], [3.04, 5.33, 18.64], [5.9, 6.13, 18.66], [8.77, 6.93, 18.67], [2.33, 2.49, 18.64], [5.19, 3.29, 18.66], [8.06, 4.1, 18.68], [10.92, 4.92, 18.67], [1.61, -0.35, 18.65], [4.47, 0.46, 18.67], [7.34, 1.27, 18.67], [10.21, 2.09, 18.66], [13.07, 2.9, 18.65], [3.76, -2.38, 18.66], [6.62, -1.56, 18.68], [9.49, -0.75, 18.64], [5.91, -4.4, 18.66], [8.77, -3.58, 18.65], [8.06, -6.42, 18.64], [11.1, -1.15, 12.06]], "top_of_the_easiest_route_A": [[2.24, 0.24, 0.31], [3.98, 1.94, 0.38], [2.59, 3.9, 0.33], [3.86, 6.14, 0.37], [5.13, -3.79, 0.32], [6.63, -1.96, 0.76], [5.72, 0.19, 0.23], [6.76, 2.29, 0.41], [5.4, 4.26, 0.3], [6.88, 6.43, 0.41], [5.15, 8.22, 0.25], [6.65, 10.15, 0.38], [7.6, -4.04, 0.21], [9.5, -2.37, 0.36], [8.22, -0.26, 0.26], [9.32, 2.02, 0.49], [8.16, 4.39, 0.48], [9.72, 6.19, 0.52], [8.35, 8.36, 0.34], [3.87, -1.6, 0.38], [10.76, -0.13, 0.26], [12.14, 1.88, 0.44], [10.86, 3.87, 0.51], [12.32, 5.94, 0.4], [13.75, 3.96, 0.28], [9.38, -5.87, 0.36], [4.22, 6.55, 20.05], [7.08, 7.33, 20.07], [3.52, 3.7, 20.08], [6.37, 4.5, 20.1], [9.24, 5.31, 20.11], [2.79, 0.86, 20.07], [5.66, 1.66, 20.1], [8.54, 2.48, 20.09], [11.43, 3.31, 20.09], [7.81, 10.17, 20.08], [4.94, -1.16, 20.11], [7.82, -0.34, 20.09], [10.7, 0.48, 20.05], [4.97, 9.37, 20.08], [9.96, 8.14, 20.08], [7.13, -3.19, 20.1], [9.97, -2.36, 20.05], [12.12, 6.14, 20.08], [9.26, -5.2, 20.05], [5.68, 12.22, 20.07], [3.76, 8.17, 21.52], [6.63, 8.91, 21.55], [3.02, 5.34, 21.52], [5.82, 6.12, 21.52], [8.69, 6.94, 21.54], [2.3, 2.49, 21.53], [5.16, 3.28, 21.54], [8.04, 4.05, 21.6], [10.93, 4.97, 21.6], [1.61, -0.35, 21.52], [4.39, 0.44, 21.56], [7.35, 1.25, 21.55], [10.27, 2.1, 21.53], [13.14, 2.91, 21.53], [3.75, -2.44, 21.5], [6.64, -1.56, 21.6], [9.51, -0.69, 21.48], [5.93, -4.38, 21.54], [8.85, -3.58, 21.54], [8.06, -6.39, 21.52], [2.39, 2.08, 2.34], [3.88, 4.11, 2.37], [10.93, -2.05, 2.35], [12.34, 0.01, 2.37], [5.18, -1.94, 2.58], [6.72, 0.09, 2.47], [5.35, 2.13, 2.43], [6.71, 4.19, 2.45], [5.3, 6.18, 2.37], [6.71, 8.23, 2.38], [5.19, 10.17, 2.38], [0.91, 0.06, 2.36], [8.14, -2.02, 2.54], [9.5, 0.0, 2.41], [8.09, 2.12, 2.54], [9.51, 4.12, 2.52], [8.16, 6.2, 2.49], [9.56, 8.21, 2.46], [2.43, -1.88, 2.38], [3.87, 0.13, 2.4], [10.85, 2.04, 2.51], [12.36, 4.04, 2.43], [10.98, 6.1, 2.53], [6.61, -4.02, 2.47], [8.01, -6.06, 2.41], [9.49, -4.06, 2.39], [2.4, 4.11, 4.38], [3.81, 6.15, 4.39], [10.94, 0.09, 4.41], [12.38, 2.09, 4.44], [5.25, 0.07, 4.48], [6.67, 2.1, 4.52], [5.26, 4.13, 4.46], [6.67, 6.17, 4.47], [5.24, 8.18, 4.37], [6.68, 10.2, 4.4], [13.82, 4.1, 4.42], [0.94, 2.1, 4.39], [8.09, 0.04, 4.49], [9.49, 2.1, 4.53], [8.09, 4.14, 4.54], [9.53, 6.15, 4.53], [8.12, 8.17, 4.45], [3.77, -1.94, 4.52], [2.37, 0.11, 4.38], [3.83, 2.1, 4.41], [10.94, 4.11, 4.51], [6.66, -6.01, 4.48], [5.21, -3.96, 4.52], [6.66, -1.96, 4.52], [8.09, -3.98, 4.46], [9.56, -1.97, 4.46], [10.97, -1.91, 6.43], [3.8, 8.19, 6.4], [10.97, 2.12, 6.49], [12.4, 4.14, 6.46], [5.21, 2.09, 6.5], [6.64, 4.13, 6.54], [5.21, 6.16, 6.46], [6.69, 8.17, 6.44], [5.26, 10.2, 6.44], [0.93, 0.09, 6.41], [8.11, -5.96, 6.43], [9.56, -3.96, 6.43], [8.07, 2.13, 6.58], [9.53, 4.14, 6.56], [8.09, 6.13, 6.55], [9.51, 8.18, 6.56], [2.34, -1.93, 6.51], [3.79, 0.07, 6.48], [2.38, 2.1, 6.41], [3.8, 4.13, 6.44], [10.97, 6.17, 6.52], [6.67, -3.95, 6.51], [5.22, -1.95, 6.58], [6.66, 0.08, 6.54], [8.11, -1.95, 6.52], [9.49, 0.1, 6.46], [10.92, 0.13, 8.37], [12.44, 2.16, 8.48], [11.06, 4.19, 8.54], [6.71, -5.91, 8.52], [5.14, 4.09, 8.53], [6.6, 6.09, 8.54], [5.24, 8.17, 8.35], [6.63, 10.16, 8.52], [13.82, 4.18, 8.41], [0.94, 2.13, 8.44], [8.18, -3.9, 8.47], [9.57, -1.89, 8.5], [8.07, 4.13, 8.61], [9.58, 6.16, 8.58], [8.04, 8.09, 8.61], [3.73, -2.0, 8.57], [2.27, 0.05, 8.44], [3.77, 2.04, 8.5], [2.4, 4.11, 8.43], [3.75, 6.14, 8.47], [5.28, -3.93, 8.57], [6.69, -1.88, 8.58], [5.17, 0.06, 8.56], [6.62, 2.1, 8.59], [8.14, 0.15, 8.58], [9.57, 2.19, 8.56], [11.39, 2.26, 10.72], [12.48, 4.34, 10.55], [11.12, 6.31, 10.65], [6.86, -3.68, 10.55], [4.73, 6.13, 10.75], [6.47, 7.86, 10.48], [5.31, 9.98, 10.67], [0.74, 0.07, 10.45], [8.19, -5.7, 10.49], [9.73, -3.88, 10.46], [8.34, -1.75, 10.6], [9.58, 0.44, 10.57], [8.22, 5.99, 10.58], [9.57, 8.18, 10.57], [7.87, 10.08, 10.66], [3.55, -0.12, 10.5], [2.31, 1.89, 10.43], [3.73, 3.95, 10.55], [10.85, -1.71, 10.63], [3.75, 8.23, 10.19], [5.12, -1.89, 10.7], [6.63, 0.04, 10.57], [5.15, 1.96, 10.66], [6.49, 4.26, 10.59], [7.95, 2.29, 10.65], [9.65, 4.03, 10.58], [3.78, 8.16, 12.82], [6.65, 9.03, 12.95], [3.07, 5.33, 12.88], [5.97, 6.11, 12.89], [8.79, 6.92, 12.93], [2.34, 2.54, 12.82], [5.2, 3.33, 12.91], [8.05, 4.12, 12.9], [10.91, 4.89, 12.9], [1.69, -0.34, 12.89], [4.55, 0.48, 12.89], [7.35, 1.27, 12.9], [10.13, 2.06, 12.87], [13.08, 2.87, 12.88], [3.77, -2.36, 12.9], [6.64, -1.62, 12.88], [9.48, -0.82, 12.92], [5.84, -4.41, 12.91], [8.69, -3.59, 12.89], [8.05, -6.48, 12.84], [4.27, 6.53, 14.32], [7.12, 7.36, 14.37], [3.53, 3.71, 14.34], [6.4, 4.51, 14.37], [9.26, 5.31, 14.37], [2.84, 0.88, 14.33], [5.68, 1.69, 14.36], [8.52, 2.48, 14.36], [11.39, 3.28, 14.34], [7.84, 10.2, 14.37], [4.97, -1.16, 14.34], [7.82, -0.36, 14.35], [10.67, 0.46, 14.32], [4.96, 9.38, 14.34], [9.96, 8.17, 14.38], [7.08, -3.2, 14.36], [9.97, -2.39, 14.35], [12.11, 6.11, 14.34], [9.25, -5.22, 14.32], [5.68, 12.2, 14.33], [3.77, 8.16, 15.74], [6.63, 8.97, 15.78], [3.05, 5.32, 15.76], [5.92, 6.14, 15.78], [8.78, 6.94, 15.79], [2.33, 2.49, 15.75], [5.2, 3.3, 15.78], [8.06, 4.1, 15.79], [10.92, 4.91, 15.78], [1.62, -0.34, 15.76], [4.48, 0.47, 15.77], [7.34, 1.27, 15.78], [10.21, 2.08, 15.76], [13.07, 2.89, 15.76], [3.77, -2.37, 15.79], [6.63, -1.57, 15.78], [9.49, -0.76, 15.77], [5.91, -4.4, 15.78], [8.77, -3.6, 15.76], [8.06, -6.43, 15.75], [4.24, 6.54, 17.2], [7.1, 7.34, 17.22], [3.52, 3.7, 17.21], [6.39, 4.51, 17.23], [9.26, 5.31, 17.23], [2.81, 0.87, 17.21], [5.67, 1.67, 17.22], [8.54, 2.48, 17.22], [11.4, 3.3, 17.22], [7.82, 10.18, 17.22], [4.96, -1.16, 17.22], [7.82, -0.35, 17.22], [10.69, 0.46, 17.2], [4.96, 9.37, 17.21], [9.97, 8.15, 17.23], [7.1, -3.18, 17.22], [9.97, -2.38, 17.2], [12.12, 6.13, 17.22], [9.25, -5.21, 17.2], [5.68, 12.21, 17.2], [3.76, 8.16, 18.64], [6.62, 8.96, 18.66], [3.05, 5.33, 18.64], [5.91, 6.12, 18.66], [8.77, 6.93, 18.67], [2.33, 2.49, 18.64], [5.19, 3.29, 18.66], [8.06, 4.1, 18.68], [10.92, 4.92, 18.68], [1.62, -0.35, 18.65], [4.48, 0.46, 18.66], [7.34, 1.27, 18.67], [10.21, 2.09, 18.66], [13.07, 2.9, 18.65], [3.76, -2.38, 18.66], [6.63, -1.56, 18.68], [9.49, -0.75, 18.64], [5.91, -4.4, 18.66], [8.78, -3.58, 18.65], [8.06, -6.42, 18.64], [7.64, 7.94, 11.87]]}, "run_times": ["search for forms and paths on the learned potential PET-MAD (297 atoms): 8,065 s on 16 vCPUs (AMD EPYC).", "r²SCAN relaxations of forms, paths and saddles in the DFT code, 66 runs (297 atoms): 249 to 6,788 s each on 16 vCPUs (AMD EPYC, AMD EPYC 9755, Intel Xeon, Intel Xeon 6975P-C).", "search for forms and paths on the learned potential PET-MAD, 10 runs (129 to 297 atoms): 2 to 952 s each on 8 vCPUs (AMD EPYC, Intel Xeon).", "r²SCAN single point, with a search for lower electronic states, in the DFT code, 15 runs (129 to 297 atoms): 55 to 113 s each on one H100.", "PBEsol stresses of the perfect crystal, for its lattice, in the DFT code (2 atoms): 5 s on 16 vCPUs (AMD EPYC).", "PBEsol single point, with a search for lower electronic states, in the DFT code, 3 runs (297 atoms): 45 s each on one H100.", "RPBE stresses of the perfect crystal, for its lattice, in the DFT code (2 atoms): 7 s on 16 vCPUs (AMD EPYC).", "RPBE single point, with a search for lower electronic states, in the DFT code, 3 runs (297 atoms): 47 to 51 s each on one H100.", "r²SCAN single point, with a search for lower electronic states, in the DFT code, 2 runs (128 to 296 atoms): 31 to 91 s each on one H200.", "PBEsol single point, with a search for lower electronic states, in the DFT code, 2 runs (128 to 296 atoms): 17 to 43 s each on one H200.", "RPBE single point, with a search for lower electronic states, in the DFT code, 2 runs (128 to 296 atoms): 22 to 45 s each on one H200.", "r²SCAN relaxations of forms, paths and saddles in the DFT code, 2 runs (129 atoms): 520 to 583 s each on 8 vCPUs (AMD EPYC, Intel Xeon).", "r²SCAN single point, with a search for lower electronic states, in the DFT code (129 atoms): 327 s on 16 vCPUs (Intel Xeon).", "PBEsol single point, with a search for lower electronic states, in the DFT code, 2 runs (129 atoms): 96 to 414 s each on 16 vCPUs (Intel Xeon).", "RPBE single point, with a search for lower electronic states, in the DFT code, 2 runs (129 atoms): 78 to 117 s each on 16 vCPUs (AMD EPYC, Intel Xeon)."]}